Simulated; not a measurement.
{"formula": "YRu2Sb2", "space_group": "I4/mmm", "property": "Bader charges", "method": {"name": "r²SCAN, with Bader's analysis of the density", "program": "our DFT code", "known_error": "In our tests on over 100 crystals, our DFT code's and VASP's mean charges of an element differed by 0.01 e in the median, and by about 0.3 e at most, in perchlorates, where our DFT code's match a calculation with all the electrons."}, "notes": ["A Bader charge is not an oxidation state: in a salt it's usually smaller, and in an alloy it also counts how the atoms share the space.", "Our own script averages the atoms' charges, and gives any maximum of the density on a bond between two like atoms of a non-metal or metalloid to those atoms.", "Electrons between the atoms, as in an electride, count as an atom's unless the density has a maximum there.", "The values leave out spin–orbit coupling."], "values": {"mean_charges_e": {"Y": 1.75, "Ru": -0.68, "Sb": -0.19}, "mean_basin_volumes_Å3": {"Y": 17.3, "Ru": 20.5, "Sb": 23.3}}, "structure": {"cell": {"a": 4.389, "c": 10.887}, "sites": [["Y", "2a", 0, 0, 0], ["Ru", "4d", 0, 0.5, 0.25], ["Sb", "4e", 0, 0, 0.3702]], "relaxed_in": "r²SCAN", "starting_structure": "a guess, made by putting other elements into a known structure and scaling its cell"}, "ground_state": {"method": "r²SCAN", "program": "our DFT code", "energy_above_hull_meV_per_atom": 180, "magnetic_order": "none"}, "run_times": {"this_property": ["Our DFT code, r²SCAN single point with Bader charges (5 atoms, 864 k-points): 16 s on 4 vCPUs (AMD EPYC)."]}}